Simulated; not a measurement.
{"formula": "Y2NbRu3", "space_group": "Cmmm", "property": "plasma frequency and Fermi velocity", "method": {"name": "r²SCAN", "program": "The DFT code and BoltzTraP2 26.3.1", "known_error": "In our tests on 28 metals, its plasma frequencies missed the measured ones by 13% in the median and were mostly too high, most of all in the magnets Fe and FeSn, at 1.7 and 2.6 times the measured."}, "notes": ["BoltzTraP2 interpolated the bands from 430 irreducible k-points. The sums over the Fermi surface are at 300 K, without spin–orbit coupling. The plasma frequency is Drude's, unscreened. All electrons are taken to have one mean free path λ, which isn't calculated. Correlations that make electrons heavier are left out."], "structure": {"cell": {"a": 4.66, "b": 13.962, "c": 6.727}, "sites": [["Y", "2a", 0, 0, 0], ["Y", "2d", 0, 0, 0.5], ["Y", "4i", 0, 0.3341, 0], ["Nb", "4j", 0, 0.3318, 0.5], ["Ru", "4l", 0, 0.5, 0.2694], ["Ru", "8n", 0, 0.174, 0.2767]], "relaxed_in": "r²SCAN", "starting_structure": "a guess, made by putting other elements into a known structure and scaling its cell"}, "values": {"plasma_frequency_eV": 4.57, "rms_fermi_velocity_1e5_m_per_s": 7.2, "resistivity_times_mean_free_path_1e-16_ohm_m2": 17.5, "lowest_plasma_frequency_eV": 4.39, "highest_plasma_frequency_eV": 4.81, "resistivity_times_mean_free_path_along_best_axis_1e-16_ohm_m2": 15.9, "resistivity_times_mean_free_path_along_worst_axis_1e-16_ohm_m2": 18.5}, "ground_state": {"method": "r²SCAN", "program": "dft", "energy_above_hull_meV_per_atom": 17, "magnetic_order": "none"}, "notes_on_the_results": {"notes": ["The plasma frequency is 4.81 eV along a, 4.50 along b and 4.39 along c, with a root mean square of 4.57. On their own k-mesh, these sums have 0.28 states per eV and atom at the Fermi level.", "The resistivity times λ is 15.9 × 10⁻¹⁶ Ω m² along a, 18.2 along b and 18.5 along c, with a harmonic mean of 17.5.", "The remaining notes are on the crystal's structure and ground state.", "The crystal lies 17 meV per atom above another structure of this formula, one from our own calculations in space group Pmmm."]}, "run_times": {"this_property": ["r²SCAN single point with band energies, 5 runs (12 atoms, 192 k-points): from 10 s (bands at 70 k-points) to 19 s (bands at 430 k-points) on 16 vCPUs (AMD EPYC), summing to 76 s.", "BoltzTraP2, band interpolation and Boltzmann transport, 3 runs (12 atoms, 6 bands): from 5 s (70 irreducible k-points) to 7 s (430 irreducible k-points) on 4 vCPUs (AMD EPYC), summing to 19 s.", "Together these used 22 vCPU-minutes."]}}